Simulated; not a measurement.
{"subject": "Diffusion of Ir's own atoms along the coincidence interface of Ir(111) with Al-terminated α-Al2O3(0001)", "series": ["Solutes and the host's own atoms diffusing along the coincidence interface of Ir(111) with Al-terminated α-Al2O3(0001), in which the moving element changes", "Diffusion of the host's own atoms along interfaces of Ir (fcc), in which the liner or cap changes"], "method": "Plane-wave PAW r²SCAN, at a cutoff of 570 eV, with no spin–orbit coupling, zero-point energy, tunnelling or entropy. The periodic cell has 152 sites and one defect, 9.4 Å from its images. Its size is fixed, as are the atoms at its second interface, 13.1 Å away through the Ir and 9.5 Å on the other side. The perfect crystal's cell has 108 sites, and meshes that are about as dense. A learned potential proposed the defect's forms and the hops between them, some of several atoms at once, from 4.5 Å into the Ir, where heights are negative, to 1.0 Å beyond the interface. An optimiser of ours then relaxed on r²SCAN's forces the forms that might be lowest, and the forms and saddles of the lowest routes, aiming at 0.03 eV/Å, on 6 k-points and with a Gaussian smearing of 0.25 eV. Those runs had no spin. Each relaxed hop was traced from end to end, in steps that move no atom by more than about 1 Å, so a short one may have no points but its ends and its top. No frequencies were calculated. Each energy is a single point on 36 k-points, with a search for lower electronic states, extrapolated from a smearing of 0.15 eV. There the program solves a few k-points and interpolates to the rest, and the search's trials take a coarser mesh. The other methods are such single points on r²SCAN's deciding structures, on 36 k-points, scaled to their own volume of Ir: PBEsol (510 eV, lengths × 0.9959) and RPBE (510 eV, lengths × 1.011). Lengths, charges and moments are r²SCAN's. A route is a chain of hops that carries the defect on without end, at least partly along the named direction, and its migration barrier is its highest point over that defect's lowest form. An activation energy adds the cost of forming that defect, with the host's atoms taken from or given to the perfect crystal.", "known_errors": "In random cases without a gap, a second search, twice as hard and on another potential, changed the easiest direction's value by 0.03 eV on average (2% of the mean value), and by over 0.1 eV in 4 of 32, and the other direction's by 0.02 eV on average (1% of the mean value), and by over 0.1 eV in 3 of 32. In tests, mostly of metals' grain boundaries, a new search in a cell of about twice the area changed the easiest direction's value by 0.15 eV on average (8% of the mean value), and by over 0.1 eV in 7 of 12, and the other direction's by 0.13 eV on average (6% of the mean value), and by over 0.1 eV in 3 of 11. One ordered boundary or interface at 0 K isn't a real one, which is more disordered and has many routes.", "lab_check": "This sort missed its lab check, of activation energies along wires' interfaces. Differences between liners or caps were off by 0.39 eV, or 128% of their measured size. Real liners and caps are often amorphous, and ours are crystals.", "clean_interface": {"method": "r²SCAN", "surface_cells_of_wire_and_partner": [3, 1], "angle_between_their_shortest_lattice_vectors_deg": 30.0, "wire_strain_percent": 0, "partner_principal_strains_percent": [-1.1, -1.1], "wire_thickness_A": 13.1, "partner_thickness_A": 9.6, "wire_atoms_in_a_full_layer": 12, "wire_atoms_added_at_the_interface": 0, "wires_outer_layers": [{"atoms": 12, "spacing_from_the_partners_first_layer_A": 2.04}], "pairs_across_the_interface": {"Ir-Al": {"shortest_A": 2.61, "within_3.14_A": {"pairs_per_nm2": 15.6, "mean_A": 2.61}}, "Ir-O": {"shortest_A": 2.55}}, "work_of_separation_J_m2": 1.23, "work_of_parting_one_layer_within_the_wire_J_m2": 4.98, "found_by": "learned potentials' searches over translations and the number of the wire's atoms, with the lowest forms relaxed in r²SCAN. The orientation and termination were chosen, and the interface was kept sharp.", "works_between_the_materials": "They're of this form in a slab with the oxide's far face bare, since a second interface raises them."}, "in_the_perfect_crystal": [{"defect": "the Ir vacancy", "searched": {"PET-MAD": {"starts": 5, "forms": 1, "paths": 1}, "r²SCAN": {"forms": 1, "paths": 1}}, "forms": [{"form": "A", "emptiest_Ir_site_before_it_was_emptied": {"neighbours_A": {"Ir": [2.72, 2.72, 2.72, 2.72, 2.72, 2.72, 2.72, 2.72, 2.72, 2.72, 2.72, 2.72]}, "next_atom_beyond_those_A": 3.84, "Voronoi_volume_A3": 14.2}, "nearest_atom_to_that_site_now_A": 2.68, "over_the_lowest_form_eV": {"r²SCAN": 0.0}}], "formation_energy_eV": {"r²SCAN": 1.67, "PBEsol": 1.91, "RPBE": 1.58}, "main_hops": [{"hop": 1, "between_forms": ["A", "A"], "atoms_that_move_A": [["Ir", 2.64]], "Ir_at_the_top": {"neighbours_A": {"Ir": [2.49, 2.49, 2.49, 2.49, 2.9, 2.9, 2.9, 2.91]}, "next_atom_beyond_those_A": 3.6, "Voronoi_volume_A3": 17.7, "Bader_charge_e": 0.09}, "top_over_its_two_ends_eV": {"r²SCAN": [2.66, 2.66]}, "top_over_the_lowest_form_eV": {"r²SCAN": 2.66}}], "lowest_route_in_any_direction": {"hops_in_a_repeat": 1, "repeat_A": 2.72, "highest_hop": 1, "migration_barrier_eV": {"r²SCAN": 2.66, "PBEsol": 2.8, "RPBE": 2.49}}}, {"defect": "the Ir interstitial", "searched": {"PET-MAD": {"starts": 36, "forms": 2, "paths": 62}, "r²SCAN": {"forms": 2, "paths": 1}}, "forms": [{"form": "A", "Ir_atom_farthest_off_a_site": {"neighbours_A": {"Ir": [2.2, 2.39, 2.39, 2.4, 2.4, 2.76, 2.89, 2.91, 2.91, 2.93]}, "next_atom_beyond_those_A": 3.8, "Voronoi_volume_A3": 12.7, "from_the_nearest_Ir_site_A": 1.1, "Bader_charge_e": -0.03}, "host_atoms_well_off_their_sites": 2, "over_the_lowest_form_eV": {"r²SCAN": 0.0}}, {"form": "B", "Ir_atom_farthest_off_a_site": {"neighbours_A": {"Ir": [2.22, 2.22, 2.22, 2.22]}, "next_atom_beyond_those_A": 3.19, "Voronoi_volume_A3": 13.6, "from_the_nearest_Ir_site_A": 1.66, "Bader_charge_e": 0.2}, "host_atoms_well_off_their_sites": 1, "over_the_lowest_form_eV": {"r²SCAN": 1.78}}], "formation_energy_eV": {"r²SCAN": 9.38, "PBEsol": 9.79, "RPBE": 8.62}, "main_hops": [{"hop": 1, "between_forms": ["A", "A"], "atoms_that_move_A": [["Ir", 1.17], ["Ir", 0.82], ["Ir", 0.81]], "Ir_at_the_top": {"neighbours_A": {"Ir": [2.23, 2.32, 2.36, 2.36, 2.41, 2.56]}, "next_atom_beyond_those_A": 2.98, "Voronoi_volume_A3": 12.6, "Bader_charge_e": 0.02}, "top_over_its_two_ends_eV": {"r²SCAN": [0.09, 0.09]}, "top_over_the_lowest_form_eV": {"r²SCAN": 0.09}}], "lowest_route_in_any_direction": {"hops_in_a_repeat": 2, "repeat_A": 3.84, "highest_hop": 1, "migration_barrier_eV": {"r²SCAN": 0.09, "PBEsol": 0.12, "RPBE": 0.1}}}], "at_the_interface": [{"defect": "the Ir vacancy", "searched": {"PET-MAD": {"starts": 20, "forms": 4, "paths": 11}, "r²SCAN": {"forms": 4, "paths": 5}}, "forms": [{"form": "A", "emptiest_Ir_site_before_it_was_emptied": {"height_A": -3.23, "neighbours_A": {"Ir": [2.69, 2.69, 2.69, 2.7, 2.7, 2.7, 2.72, 2.72, 2.72, 2.72, 2.72, 2.72]}, "next_atom_beyond_those_A": 3.82, "Voronoi_volume_A3": 14.0}, "nearest_atom_to_that_site_now_A": 2.59, "over_the_lowest_form_eV": {"r²SCAN": 0.0}}, {"form": "B", "emptiest_Ir_site_before_it_was_emptied": {"height_A": -3.23, "neighbours_A": {"Ir": [2.69, 2.69, 2.69, 2.7, 2.7, 2.7, 2.72, 2.72, 2.72, 2.72, 2.72, 2.72]}, "next_atom_beyond_those_A": 3.82, "Voronoi_volume_A3": 14.0}, "nearest_atom_to_that_site_now_A": 2.58, "over_the_lowest_form_eV": {"r²SCAN": 0.09}}, {"form": "C", "emptiest_Ir_site_before_it_was_emptied": {"height_A": -3.2, "neighbours_A": {"Ir": [2.72, 2.72, 2.72, 2.72, 2.72, 2.72, 2.72, 2.72, 2.72, 2.72, 2.72, 2.72]}, "next_atom_beyond_those_A": 3.77, "Voronoi_volume_A3": 14.2}, "nearest_atom_to_that_site_now_A": 2.66, "over_the_lowest_form_eV": {"r²SCAN": 0.37}}, {"form": "D", "emptiest_Ir_site_before_it_was_emptied": {"height_A": -1.02, "neighbours_A": {"O": [2.55], "Al": [2.61], "Ir": [2.66, 2.66, 2.67, 2.67, 2.7, 2.7, 2.72, 2.83, 2.83]}, "next_atom_beyond_those_A": 3.66, "Voronoi_volume_A3": 14.5}, "nearest_atom_to_that_site_now_A": 2.46, "over_the_lowest_form_eV": {"r²SCAN": 0.39}}], "formation_energy_eV": {"r²SCAN": 0.89, "PBEsol": 1.2, "RPBE": 0.84}, "main_hops": [{"hop": 1, "between_forms": ["A", "B"], "atoms_that_move_A": [["Ir", 2.63]], "Ir_at_the_top": {"height_A": -3.18, "neighbours_A": {"Ir": [2.46, 2.48, 2.48, 2.51, 2.75, 2.75, 2.89, 2.9]}, "next_atom_beyond_those_A": 3.48, "Voronoi_volume_A3": 17.0, "Bader_charge_e": 0.14}, "top_over_its_two_ends_eV": {"r²SCAN": [2.4, 2.32]}, "top_over_the_lowest_form_eV": {"r²SCAN": 2.4}}], "lowest_route_along_[-101]": {"hops_in_a_repeat": 2, "repeat_A": {"[-101]": 4.08, "[1-21]": 2.36}, "highest_hop": 1, "migration_barrier_eV": {"r²SCAN": 2.4, "PBEsol": 2.53, "RPBE": 2.26}}, "lowest_route_along_[1-21]": {"hops_in_a_repeat": 2, "repeat_A": {"[-101]": 4.08, "[1-21]": 2.36}, "highest_hop": 1, "migration_barrier_eV": {"r²SCAN": 2.4, "PBEsol": 2.53, "RPBE": 2.26}}}, {"defect": "the Ir interstitial", "searched": {"PET-MAD": {"starts": 70, "forms": 9, "paths": 233}, "r²SCAN": {"forms": 6, "paths": 4, "further_tops_looked_at": 7}}, "forms": [{"form": "A", "Ir_atom_farthest_off_a_site": {"height_A": 0.45, "neighbours_A": {"O": [2.04, 2.04, 2.04]}, "next_atom_beyond_those_A": 2.43, "Voronoi_volume_A3": 11.4, "from_the_nearest_Ir_site_A": 2.12, "Bader_charge_e": 0.49}, "host_atoms_well_off_their_sites": 1, "over_the_lowest_form_eV": {"r²SCAN": 0.0}}, {"form": "B", "Ir_atom_farthest_off_a_site": {"height_A": 0.4, "neighbours_A": {"O": [2.02, 2.05, 2.09]}, "next_atom_beyond_those_A": 2.39, "Voronoi_volume_A3": 11.6, "from_the_nearest_Ir_site_A": 2.07, "Bader_charge_e": 0.53}, "host_atoms_well_off_their_sites": 2, "over_the_lowest_form_eV": {"r²SCAN": 0.71}}, {"form": "C", "Ir_atom_farthest_off_a_site": {"height_A": 0.39, "neighbours_A": {"O": [2.09, 2.09, 2.09]}, "next_atom_beyond_those_A": 2.41, "Voronoi_volume_A3": 11.5, "from_the_nearest_Ir_site_A": 2.08, "Bader_charge_e": 0.4}, "host_atoms_well_off_their_sites": 1, "over_the_lowest_form_eV": {"r²SCAN": 1.02}}, {"form": "D", "Ir_atom_farthest_off_a_site": {"height_A": 0.35, "neighbours_A": {"O": [2.06, 2.1, 2.18], "Ir": [2.36, 2.4, 2.43], "Al": [2.49]}, "next_atom_beyond_those_A": 2.8, "Voronoi_volume_A3": 11.7, "from_the_nearest_Ir_site_A": 2.01, "Bader_charge_e": 0.44}, "host_atoms_well_off_their_sites": 2, "over_the_lowest_form_eV": {"r²SCAN": 1.69}}, {"form": "E", "Ir_atom_farthest_off_a_site": {"height_A": 0.29, "neighbours_A": {"O": [2.08, 2.09, 2.17], "Ir": [2.34, 2.49, 2.56]}, "next_atom_beyond_those_A": 2.78, "Voronoi_volume_A3": 12.8, "from_the_nearest_Ir_site_A": 1.87, "Bader_charge_e": 0.46}, "host_atoms_well_off_their_sites": 2, "over_the_lowest_form_eV": {"r²SCAN": 3.59}}, {"form": "F", "Ir_atom_farthest_off_a_site": {"height_A": -3.76, "neighbours_A": {"Ir": [2.29, 2.31, 2.37, 2.42, 2.56, 2.6, 2.67, 2.85]}, "next_atom_beyond_those_A": 3.27, "Voronoi_volume_A3": 13.0, "from_the_nearest_Ir_site_A": 1.47, "Bader_charge_e": 0.03}, "host_atoms_well_off_their_sites": 3, "over_the_lowest_form_eV": {"r²SCAN": 5.71}}], "formation_energy_eV": {"r²SCAN": 3.01, "PBEsol": 3.15, "RPBE": 2.73}, "main_hops": [{"hop": 1, "between_forms": ["B", "A"], "atoms_that_move_A": [["Al", 1.16]], "Al_at_the_top": {"height_A": 1.76, "neighbours_A": {"O": [1.69, 1.7, 1.73]}, "next_atom_beyond_those_A": 2.27, "Voronoi_volume_A3": 9.2, "Bader_charge_e": 2.56}, "top_over_its_two_ends_eV": {"r²SCAN": [0.16, 0.87]}, "top_over_the_lowest_form_eV": {"r²SCAN": 0.87}}, {"hop": 2, "between_forms": ["C", "D"], "atoms_that_move_A": [["Al", 1.15]], "Al_at_the_top": {"height_A": 1.75, "neighbours_A": {"O": [1.69, 1.7, 1.73]}, "next_atom_beyond_those_A": 2.29, "Voronoi_volume_A3": 9.3, "Bader_charge_e": 2.56}, "top_over_its_two_ends_eV": {"r²SCAN": [0.82, 0.15]}, "top_over_the_lowest_form_eV": {"r²SCAN": 1.84}}, {"hop": 3, "between_forms": ["B", "D"], "atoms_that_move_A": [["Ir", 2.6]], "Ir_at_the_top": {"height_A": 0.34, "neighbours_A": {"O": [2.05, 2.06]}, "next_atom_beyond_those_A": 2.32, "Voronoi_volume_A3": 12.0, "Bader_charge_e": 0.49}, "top_over_its_two_ends_eV": {"r²SCAN": [1.48, 0.5]}, "top_over_the_lowest_form_eV": {"r²SCAN": 2.19}}], "lowest_route_along_[-101]": {"hops_in_a_repeat": 6, "repeat_A": {"[-101]": 4.08, "[1-21]": 2.35}, "highest_hop": 3, "migration_barrier_eV": {"r²SCAN": 2.19, "PBEsol": 2.38, "RPBE": 2.09}}, "lowest_route_along_[1-21]": {"hops_in_a_repeat": 6, "repeat_A": {"[-101]": 4.08, "[1-21]": 2.35}, "highest_hop": 3, "migration_barrier_eV": {"r²SCAN": 2.19, "PBEsol": 2.38, "RPBE": 2.09}}}], "result": {"in the perfect crystal": {"carried_in_r²SCAN_by": "the Ir vacancy", "activation_energy_eV": {"r²SCAN": 4.33, "PBEsol": 4.71, "RPBE": 4.07}}, "along [-101]": {"carried_in_r²SCAN_by": "the Ir vacancy", "activation_energy_eV": {"r²SCAN": 3.29, "PBEsol": 3.73, "RPBE": 3.1}}, "along [1-21]": {"carried_in_r²SCAN_by": "the Ir vacancy", "activation_energy_eV": {"r²SCAN": 3.29, "PBEsol": 3.73, "RPBE": 3.1}}, "easiest_direction_less_the_perfect_crystal_eV": {"r²SCAN": -1.03, "PBEsol": -0.98, "RPBE": -0.97}, "agreement": "The methods agree on the sign. In r²SCAN, PBEsol and RPBE the activation energy is lower along the interface. They span 0.06 eV, or 6% of the largest.", "log10_rates": {"about": "The common logarithm of (kT/h) exp(−E/kT), per second, with that activation energy as E. The prefactor is assumed, and entropies and correlation are left out, so it may be off by a few powers of ten.", "at_100_C": {"easiest direction": {"r²SCAN": -31.5, "PBEsol": -37.5, "RPBE": -29.0, "spread": 8.5}, "perfect crystal": {"r²SCAN": -45.6, "PBEsol": -50.7, "RPBE": -42.1, "spread": 8.6}}, "at_400_C": {"easiest direction": {"r²SCAN": -11.5, "PBEsol": -14.8, "RPBE": -10.1, "spread": 4.7}, "perfect crystal": {"r²SCAN": -19.3, "PBEsol": -22.1, "RPBE": -17.3, "spread": 4.8}}}}, "structures": {"of": "the Ir vacancy, at the interface, relaxed in r²SCAN", "cell_A": [[8.1561, 4.7089, 0.0], [-8.1561, 4.7089, 0.0], [0.0, 0.0, 22.6307]], "interface_at_z_A": 11.32, "symbols": "O O O Al O O O Al O O O Al O O O Al Ir Ir Ir Ir Ir Ir Ir Ir Ir Ir Ir Ir Al O O O Al Al O O O Al Al O O O Al Al Al O O O Al Al O O O Al Al O O O Al Al Al O O O Al Al O O O Al Al O O O Al Al Al O O O Al Al O O O Al Al O O O Al Al Ir Ir Ir Ir Ir Ir Ir Ir Ir Ir Ir Ir Ir Ir Ir Ir Ir Ir Ir Ir Ir Ir Ir Ir Ir Ir Ir Ir Ir Ir Ir Ir Ir Ir Ir Ir Ir Ir Ir Ir Ir Ir Ir Ir Ir Ir Ir Ir Ir Ir Ir Ir Ir Ir Ir Ir Ir Ir Ir", "lowest_form_A": [[1.31, 0.86, 19.34], [2.68, 3.06, 19.34], [0.09, 3.15, 19.34], [-1.36, 2.36, 19.86], [-2.77, 3.21, 19.34], [-1.4, 5.41, 19.34], [-3.99, 5.5, 19.34], [-5.44, 4.71, 19.86], [5.38, 3.21, 19.34], [6.76, 5.41, 19.34], [4.17, 5.5, 19.34], [2.72, 4.71, 19.86], [1.31, 5.57, 19.34], [2.68, 7.77, 19.34], [0.09, 7.86, 19.34], [-1.36, 7.06, 19.86], [0.06, 3.17, 21.89], [2.72, 3.08, 21.89], [1.31, 0.82, 21.89], [-4.02, 5.52, 21.89], [-1.36, 5.43, 21.89], [-2.77, 3.17, 21.89], [4.14, 5.52, 21.89], [6.8, 5.43, 21.89], [5.38, 3.17, 21.89], [0.06, 7.88, 21.89], [2.72, 7.78, 21.89], [1.31, 5.53, 21.89], [0.01, 0.05, 12.31], [1.42, 3.84, 12.9], [0.05, 1.66, 12.9], [2.62, 1.57, 12.9], [-1.36, 2.36, 13.75], [1.36, 2.36, 14.04], [-1.37, 0.89, 14.99], [-0.1, 3.08, 15.02], [-2.62, 3.09, 14.98], [-0.0, -0.0, 15.84], [-1.36, 2.36, 16.33], [0.0, 1.46, 17.19], [2.81, 1.63, 17.19], [1.26, 3.98, 17.19], [1.36, 2.36, 18.17], [0.0, 0.0, 18.43], [-4.08, 2.36, 12.32], [-2.68, 6.21, 12.79], [-4.05, 4.01, 12.82], [-1.44, 3.92, 12.82], [-5.44, 4.71, 13.75], [-2.72, 4.71, 13.99], [-5.44, 3.24, 14.98], [-4.16, 5.43, 14.99], [-6.7, 5.44, 15.02], [-4.08, 2.36, 15.84], [-5.44, 4.71, 16.33], [-4.07, 3.82, 17.18], [-1.27, 3.99, 17.19], [-2.81, 6.33, 17.18], [-2.72, 4.71, 18.17], [-4.08, 2.36, 18.43], [4.03, 2.34, 12.31], [5.5, 6.21, 12.82], [4.11, 4.0, 12.82], [6.72, 3.92, 12.79], [2.72, 4.7, 13.75], [5.44, 4.71, 13.99], [2.72, 3.26, 15.02], [3.99, 5.44, 14.98], [1.46, 5.46, 14.99], [4.09, 2.35, 15.84], [2.72, 4.71, 16.33], [4.09, 3.82, 17.19], [6.89, 3.98, 17.18], [5.34, 6.33, 17.18], [5.44, 4.71, 18.17], [4.08, 2.36, 18.43], [0.04, 4.67, 12.31], [1.41, 8.57, 12.82], [0.04, 6.35, 12.79], [2.63, 6.26, 12.82], [-1.36, 7.06, 13.7], [1.36, 7.06, 13.99], [-1.36, 5.61, 14.96], [-0.09, 7.79, 14.96], [-2.62, 7.8, 14.96], [0.0, 4.72, 15.84], [-1.36, 7.06, 16.31], [0.0, 6.17, 17.18], [2.81, 6.34, 17.18], [1.26, 8.68, 17.19], [1.36, 7.06, 18.17], [0.0, 4.71, 18.43], [1.36, 2.36, 1.48], [0.0, 0.0, 1.47], [-1.36, 2.35, 1.43], [-1.35, 3.92, 3.67], [-2.71, 1.58, 3.66], [0.0, 1.57, 3.67], [0.02, 3.13, 5.92], [-1.34, 0.79, 5.91], [1.36, 0.81, 5.92], [0.04, 0.04, 8.11], [-1.31, 2.36, 8.07], [2.66, 1.59, 10.18], [1.38, 3.86, 10.18], [0.05, 1.62, 10.19], [-2.72, 4.71, 1.5], [-4.08, 2.36, 1.47], [-5.44, 4.71, 1.43], [-5.44, 6.28, 3.66], [-6.8, 3.93, 3.67], [-4.08, 3.93, 3.66], [-4.09, 5.51, 5.91], [-5.44, 3.14, 5.9], [-2.72, 3.15, 5.9], [-2.72, 4.71, 8.09], [-4.08, 2.36, 8.12], [-5.46, 4.75, 8.07], [-1.38, 3.88, 10.27], [-2.65, 6.23, 10.3], [-4.07, 3.99, 10.29], [5.43, 4.71, 1.5], [4.08, 2.36, 1.47], [2.72, 4.71, 1.43], [2.72, 6.27, 3.66], [1.36, 3.92, 3.66], [4.07, 3.92, 3.67], [4.09, 5.5, 5.9], [2.7, 3.13, 5.92], [5.44, 3.15, 5.9], [5.44, 4.71, 8.09], [4.03, 2.36, 8.11], [2.7, 4.67, 8.07], [6.72, 3.89, 10.3], [5.49, 6.24, 10.29], [4.05, 3.97, 10.27], [1.36, 7.07, 1.5], [0.0, 4.71, 1.47], [-1.36, 7.06, 1.44], [-1.35, 8.64, 3.66], [-2.72, 6.29, 3.66], [-0.0, 6.27, 3.66], [0.0, 7.84, 5.9], [-1.36, 5.49, 5.9], [1.36, 5.48, 5.91], [1.36, 7.06, 8.09], [0.02, 4.66, 8.11], [-1.36, 7.06, 8.1], [2.66, 6.25, 10.29], [1.42, 8.64, 10.27], [0.01, 6.37, 10.3]], "top_of_the_easiest_route_A": [[1.31, 0.86, 19.34], [2.68, 3.06, 19.34], [0.09, 3.15, 19.34], [-1.36, 2.36, 19.86], [-2.77, 3.21, 19.34], [-1.4, 5.41, 19.34], [-3.99, 5.5, 19.34], [-5.44, 4.71, 19.86], [5.38, 3.21, 19.34], [6.76, 5.41, 19.34], [4.17, 5.5, 19.34], [2.72, 4.71, 19.86], [1.31, 5.57, 19.34], [2.68, 7.77, 19.34], [0.09, 7.86, 19.34], [-1.36, 7.06, 19.86], [0.06, 3.17, 21.89], [2.72, 3.08, 21.89], [1.31, 0.82, 21.89], [-4.02, 5.52, 21.89], [-1.36, 5.43, 21.89], [-2.77, 3.17, 21.89], [4.14, 5.52, 21.89], [6.8, 5.43, 21.89], [5.38, 3.17, 21.89], [0.06, 7.88, 21.89], [2.72, 7.78, 21.89], [1.31, 5.53, 21.89], [0.0, -0.08, 12.4], [1.38, 3.8, 12.9], [0.03, 1.59, 12.85], [2.61, 1.52, 12.88], [-1.36, 2.31, 13.77], [1.36, 2.32, 14.03], [-1.36, 0.84, 15.0], [-0.09, 3.02, 15.03], [-2.62, 3.05, 15.02], [0.0, -0.04, 15.85], [-1.36, 2.33, 16.34], [0.01, 1.44, 17.2], [2.81, 1.61, 17.19], [1.26, 3.96, 17.19], [1.36, 2.35, 18.17], [0.0, -0.0, 18.43], [-4.05, 2.29, 12.32], [-2.68, 6.15, 12.8], [-4.04, 3.95, 12.83], [-1.44, 3.87, 12.9], [-5.43, 4.66, 13.75], [-2.71, 4.65, 14.0], [-5.44, 3.2, 14.98], [-4.16, 5.39, 14.99], [-6.7, 5.4, 15.0], [-4.08, 2.32, 15.85], [-5.44, 4.68, 16.33], [-4.07, 3.8, 17.19], [-1.27, 3.97, 17.19], [-2.82, 6.31, 17.18], [-2.72, 4.7, 18.17], [-4.08, 2.35, 18.43], [4.04, 2.29, 12.31], [5.5, 6.16, 12.88], [4.1, 3.95, 12.83], [6.68, 3.84, 12.8], [2.71, 4.65, 13.74], [5.43, 4.66, 14.01], [2.72, 3.22, 15.01], [3.98, 5.4, 14.99], [1.46, 5.42, 14.99], [4.08, 2.32, 15.84], [2.72, 4.68, 16.33], [4.09, 3.8, 17.19], [6.89, 3.96, 17.18], [5.34, 6.31, 17.19], [5.44, 4.7, 18.17], [4.08, 2.35, 18.43], [-0.01, 4.59, 12.25], [1.44, 8.49, 12.82], [0.03, 6.28, 12.76], [2.64, 6.21, 12.8], [-1.36, 6.99, 13.71], [1.37, 7.0, 13.98], [-1.36, 5.57, 14.98], [-0.09, 7.75, 14.95], [-2.62, 7.75, 14.97], [0.0, 4.68, 15.84], [-1.36, 7.04, 16.31], [0.01, 6.16, 17.18], [2.81, 6.32, 17.19], [1.26, 8.66, 17.18], [1.36, 7.05, 18.17], [0.0, 4.71, 18.43], [1.36, 2.37, 1.48], [0.0, 0.03, 1.47], [-1.36, 2.37, 1.44], [-1.37, 3.96, 3.64], [-2.7, 1.6, 3.67], [0.0, 1.61, 3.67], [0.0, 3.25, 5.79], [-1.32, 0.9, 6.02], [1.33, 0.9, 6.01], [0.0, -0.1, 8.19], [0.02, 2.36, 8.13], [2.68, 1.54, 10.22], [1.34, 3.78, 10.08], [0.01, 1.52, 10.47], [-2.72, 4.73, 1.47], [-4.07, 2.37, 1.47], [-5.43, 4.73, 1.45], [-5.45, 6.3, 3.67], [-6.8, 3.96, 3.66], [-4.08, 3.95, 3.66], [-4.1, 5.56, 5.9], [-5.44, 3.2, 5.9], [-2.73, 3.19, 5.9], [-2.74, 4.71, 8.06], [-4.04, 2.38, 8.11], [-5.42, 4.75, 8.1], [-1.34, 3.77, 10.07], [-2.65, 6.18, 10.3], [-4.04, 3.92, 10.27], [5.44, 4.73, 1.49], [4.07, 2.37, 1.47], [2.72, 4.73, 1.43], [2.73, 6.31, 3.65], [1.37, 3.96, 3.64], [4.08, 3.95, 3.66], [4.11, 5.56, 5.9], [2.73, 3.19, 5.9], [5.44, 3.2, 5.9], [5.43, 4.75, 8.09], [4.04, 2.38, 8.12], [2.75, 4.71, 8.06], [6.71, 3.88, 10.32], [5.48, 6.24, 10.22], [4.05, 3.92, 10.27], [1.36, 7.09, 1.49], [0.0, 4.73, 1.46], [-1.36, 7.09, 1.45], [-1.34, 8.67, 3.67], [-2.72, 6.31, 3.65], [0.0, 6.31, 3.66], [0.0, 7.89, 5.92], [-1.38, 5.54, 5.89], [1.39, 5.54, 5.89], [1.39, 7.08, 8.09], [0.0, 4.84, 8.04], [-1.39, 7.08, 8.1], [2.65, 6.19, 10.29], [1.45, 8.58, 10.32], [0.0, 6.32, 10.29]]}, "run_times": ["search for forms and paths on the learned potential PET-MAD, 2 runs (151 to 153 atoms): 871 to 3,808 s each on 16 vCPUs (AMD EPYC).", "r²SCAN relaxations of forms, paths and saddles in the DFT code, 25 runs (107 to 153 atoms): 438 to 8,462 s each on 8 vCPUs (AMD EPYC, Intel Xeon).", "search for forms and paths on the learned potential PET-MAD, 17 runs (107 to 153 atoms): 2 to 1,974 s each on 8 vCPUs (AMD EPYC, Intel Xeon).", "r²SCAN single point, with a search for lower electronic states, in the DFT code, 20 runs (107 to 153 atoms): 40 to 52 s each on one H200.", "PBEsol stresses of the perfect crystal, for its lattice, in the DFT code (1 atoms): 5 s on 16 vCPUs (AMD EPYC).", "PBEsol single point, with a search for lower electronic states, in the DFT code, 10 runs (107 to 153 atoms): 22 to 27 s each on one H200.", "RPBE stresses of the perfect crystal, for its lattice, in the DFT code (1 atoms): 5 s on 16 vCPUs (AMD EPYC).", "RPBE single point, with a search for lower electronic states, in the DFT code, 10 runs (107 to 153 atoms): 22 to 30 s each on one H200.", "r²SCAN single point, with a search for lower electronic states, in the DFT code (109 atoms): 43 s on one H100."]}